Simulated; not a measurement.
{"formula": "Ba9In3N2", "space_group": "P-3m1", "property": "orbital make-up of the electronic states", "method": {"name": "r²SCAN, with Löwdin's projections of the states", "program": "our DFT code", "known_error": "In our tests on 61 crystals, our DFT code and VASP agreed within 0.05 eV on a centre and 1 point on a share nine times in ten, but another choice of orbitals often changes a share by 10 to 60% of itself, and typically moves a centre by 0.1 eV, or by 0.3 for an early metal's d and 0.7 for a metal's p."}, "notes": ["Our DFT code projects the states on free atoms' orbitals, made orthogonal by Löwdin's method, and our own script averages over energy, so counts and shares are approximate.", "A shell's centre is the mean energy of the middle 80% of its filled states, over all its element's atoms, and its marks are the means around their 10% and 90% points. Its count includes its share of the bonds, so a formally empty shell has one too.", "What a shell has below the lowest energy that is counted, as in the 2s bands of N, O and F, is left out, so its count can be short.", "Energies are from the Fermi level, and states are counted down to −12 eV, or −17 for Ba 5p and In 5s. A shell may have gaps between its marks, so its centre is a mean and needn't be a level. Weight in a distant band can pull a mark far out, and the centre too.", "Densities of states are of both spins, and are converged to about 5%, except beside narrow peaks and in dips. Those at the Fermi level are averaged over about 0.1 eV, so beside a steep edge they take in its tail.", "The rest of the states lies in shells that aren't named, such as most elements' outer s, or in no orbital, as between the atoms. Most metals' empty p shells aren't projected on, so their neighbours' counts and shares take in part of that weight.", "The empty d shell of Ba is projected on for the shares, and not for the counts.", "The d shell of Ba is wide enough to take in part of the neighbours' states, so its weight at the Fermi level can be too high.", "These states are calculated without spin–orbit coupling, which would split Ba 5p and In 5p.", "The remaining notes are on the crystal's structure and ground state.", "r²SCAN can give a metal moments that are too large, or that the real one lacks, and can choose the wrong order."], "caution": "The crystal's structure or ground state is in some doubt; see the notes after the results.", "structure": {"cell": {"a": 7.958, "c": 9.832}, "sites": [["Ba", "3e", 0.5, 0, 0], ["Ba", "6i", 0.1751, 0.8249, 0.3193], ["In", "1a", 0, 0, 0], ["In", "2d", "1/3", "2/3", 0.6659], ["N", "2d", "1/3", "2/3", 0.1798]], "relaxed_in": "r²SCAN", "starting_structure": "a guess, made by putting other elements into another crystal's structure, and relaxing or resizing it with learned potentials"}, "values": {"filled_shells": {"Ba 5p": {"electrons_per_atom": 6.0, "centre_eV": -14.0, "lower_mark_eV": -14.6, "upper_mark_eV": -13.4}, "In 5s": {"electrons_per_atom": 1.7, "centre_eV": -4.68, "lower_mark_eV": -5.1, "upper_mark_eV": -4.1}, "In 5p": {"electrons_per_atom": 3.1, "centre_eV": -0.58, "lower_mark_eV": -1.2, "upper_mark_eV": -0.1}, "N 2p": {"electrons_per_atom": 4.7, "centre_eV": -1.95, "lower_mark_eV": -2.4, "upper_mark_eV": -1.5}}, "states_at_the_fermi_level_per_eV_per_atom": 0.75, "mean_states_per_eV_per_atom_in_ranges_from_the_fermi_level": {"−1.5 to 0 eV": 0.7, "−0.3 to 0 eV": 0.99, "0 to 0.3 eV": 0.7, "0 to 1.5 eV": 0.62}, "shares_at_the_fermi_level_percent": {"Ba 5d": 50, "In 5p": 33, "N 2p": 5, "the rest": 12}, "states_at_the_fermi_level_per_eV_per_atom_of_its_element": {"Ba 5d": 0.59, "In 5s": 0.016, "In 5p": 1.15, "N 2p": 0.24}}, "ground_state": {"method": "r²SCAN", "program": "our DFT code", "energy_above_hull_meV_per_atom": 0, "magnetic_order": "ferromagnetic", "kind_of_order_is_decided_in_this_method": false}, "notes_on_the_results": {"notes": ["Within 1.5 eV of the Fermi level the density of states, per eV and atom and averaged over about 0.1 eV, is highest (1.17) at −0.30 eV. It stays above half of that from −0.93 to +0.33 eV. Within 1.5 eV of the Fermi level it is lowest (0.13) at +0.55 eV.", "The remaining notes are on the crystal's structure and ground state.", "The magnetic order is undecided, since the lowest states are too close to rank with confidence."]}, "run_times": {"this_property": ["Our DFT code, r²SCAN single point with density of states, 4 runs (14 atoms, 700-point k-mesh for the density of states, spin-polarised): from 1.8 min (100 k-points) to 3.5 min (384 k-points) on 16 vCPUs (AMD EPYC), summing to 11 min.", "Of these, the runs added for the analysis of the shells (methods run: r²SCAN) used 92 vCPU-minutes.", "Of these, the runs added for the analysis of the Fermi level (methods run: r²SCAN) used 85 vCPU-minutes.", "A calculation may also rest on runs that weren't added for it."]}}